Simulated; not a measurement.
{"film": "amorphous In–Ga–Zn oxide (In:Ga:Zn = 2:1:3)", "defect": "an added N₂ molecule", "series": "N₂ molecules in amorphous In–Ga–Zn oxide (In:Ga:Zn = 2:1:3), from site to site", "method": "Plane-wave PAW DFT in our DFT code, at the one k-point (¼, ¼, ¼) and at the film's own fixed lattice. r²SCAN found the structures, with the middle of a smooth cutoff at 330 eV in the searches and then at 540 eV. HSE06, DD-PBE0 and HISS are single points at those structures, at 510 eV. DD-PBE0 has 1/ε∞ = 0.26 of exact exchange, by the film's calculated ε∞, and HISS is a double range-separated hybrid. An even number of electrons was relaxed without spin, and then tested for a lower magnetic state in r²SCAN, but not in the hybrids. \"HSE06, relaxed\" is no single point, but has each structure converged again in HSE06. At each charge DFT relaxed starting structures about the site. Where a first round of those gave a form of the wanted sort, with an even number of electrons, a learned potential proposed more. The lowest form of that sort was taken, which needn't be the lowest in the cell. Where hops were searched, it then settled, step by step, into any lower minimum that it reaches with its charge kept, either over less than 0.2 eV or, if that minimum is no hop away, by a way no higher than its lowest hop. The film wasn't annealed about it. Only whole, neutral N₂ was searched. The first starts lay within about 3.5 Å of the chosen O, and were followed wherever they relaxed to. No dispersion correction was added, which would lower a molecule's energy in the film. Its turning and rattling are treated as harmonic vibrations, which is crude in a wide void. A formation energy counts from the free molecule at rest. The edges are from a 2×2×2 mesh through Γ. Electrons that spread over more than a quarter of the atoms are the band's, and give no value. Atoms' charges and spins, lengths and harmonic wavenumbers are r²SCAN's, the last with all but the defect's own atoms held. A free energy adds the ideal gases, those atoms' modes and an O₂'s spin states, less the chosen O's three modes for each O of the film that those atoms include or replace, and no other change in the film's vibrations or edges. To see whether the glass itself had relaxed, each of r²SCAN's forms was undone and relaxed, which can miss a gain. A form one hop away wasn't, and may include one. It's the end of a hop that was recorded, and others may end lower. In, Ga and Zn count as bonded to O, F or N within 2.65, 2.35 and 2.5 Å, and to Cl within 0.35 more. Two anions are bonded within 2.1 Å, or 2.3 with Cl. A metal's count of O leaves out an added O₂. Its bond to O is broken or made if it passes that length by 0.15 Å on both sides. Coordinates are in Å from the middle of the defect's anions, or from the O that has most of a lone hole, as are a form's distances to the chosen site and to other forms. The film's change leaves out any atom that is added or taken out, with its bonds.", "film's_making": "The film is modelled by 7 cubic, periodic and stoichiometric cells of 162 atoms, with no surface and no hydrogen of their own. A learned potential cooled each from a melt, at 10 K/ps from 1,900 to 700 K, at no pressure. 3 more of this film's cells were dropped for beginning to crystallise. r²SCAN relaxed the cells to zero pressure, though a cube keeps a shear stress of about 1 GPa, and aged them: it put a vacancy (neutral, and +2) or a proton at each O, or a hydride beside each metal atom, relaxed, undid that and relaxed again, and kept any form that was over 0.04 eV lower with no O–O or metal–metal bond. A wider search can still find lower ones. A sputtered or ALD film isn't made so, and its structure may differ.", "known_errors": "At 30 sites of ten such defects in three compositions, r²SCAN's search was repeated with up to twice the starts and other random shakes. Of their 55 forms, 51 kept their energy within 0.05 eV. The other four differed by 0.3 to 0.5 eV (20 to 35% of r²SCAN's mean gap), two each way, so a search can miss a lower form. In cells four times as large, relaxed again in r²SCAN at the lower cutoff and with no new search, 55 formation energies moved by 0.13 eV, and 39 levels by 0.12 (root mean squares; both about 9% of that gap). Those of charged added O, of two holes and of two trapped electrons moved by up to 0.5. At the same structures, 16 r²SCAN levels differed in VASP by 0.04 eV, and 47 formation energies by 0.08 (root mean squares; 3 and 6% of that gap).", "lab_check": "No energy or level of this defect in an amorphous film was compared with a measurement, so those and their trends with composition are unchecked.", "cell": {"atoms": "In24 Ga12 Zn36 O90", "side_Å": 12.71, "film's_density_g/cm³": 6.06}, "site": "cell 5, site 91, an O that was chosen beside its cell's widest void", "cell's_gap_eV": {"r²SCAN": 1.19, "HSE06": 2.26, "DD-PBE0": 3.05, "HISS": 3.2, "HSE06, relaxed": 2.31}, "charges": [{"charge": "0", "starting_structures": "36", "it_is": "an N₂ molecule", "bonds": ["N–N at 1.098 Å"], "its_anions": [{"atom": "N", "its_metals_(and_how_many_O_each_has)": "none", "Bader_charge_e": -0.01}, {"atom": "N", "its_metals_(and_how_many_O_each_has)": "Zn at 2.20 Å (3 O)", "Bader_charge_e": -0.11}], "from_the_chosen_site_Å": 3.03, "film's_change": {"furthest_move": "Zn by 1.05 Å", "move_over_0.5_Å": "1 Zn", "bonds_broken": "1 Zn–O", "bonds_made": "1 Zn–O"}, "atoms_within_3.5_Å_xyz": "N 0.39 0.28 -0.26; N -0.39 -0.28 0.26; Zn -0.34 0.12 2.42; O -1.65 -1.20 -1.66; Ga -1.15 0.35 -2.61; O -0.78 1.85 2.07; O 1.74 0.22 2.33; O -0.78 2.08 -2.02; O 0.82 0.07 -2.91; O 0.98 -2.82 0.53; Zn 2.54 1.44 1.01; O 2.96 -0.79 -0.44; O 2.08 2.37 -0.68; In -0.67 -3.08 -0.98; In 2.50 -1.65 1.48; O -0.54 -1.68 2.90; O -3.39 0.61 0.28", "its_own_atoms'_wavenumbers_cm⁻¹": [2342, 313, 262, 171, 158, 141], "formation_energy_eV": {"r²SCAN": 1.3, "HSE06": 1.79, "DD-PBE0": 1.77, "HISS": 1.74, "HSE06, relaxed": 1.79}, "to_add_for_a_free_energy_eV": {"against": "1 bar of N₂", "100 °C": 0.61}}], "note_on_the_runs": "A run of rough relaxations has up to four, with the time of all and the steps of the longest.", "run_times": ["rough r²SCAN relaxations of a search, in our DFT code, 11 runs (162 to 164 atoms): 94 to 1,775 s each on 4 vCPUs (AMD EPYC, Intel Xeon).", "relaxations with a learned potential, and not DFT (164 atoms): 6 s on one shared H100.", "r²SCAN relaxation and single point, in our DFT code, 3 runs (162 to 164 atoms): 376 to 1,463 s each on 8 vCPUs (Intel Xeon).", "single points in HSE06, DD-PBE0, HISS, with the search for lower states, in our DFT code (164 atoms): 58 s on one H100.", "HSE06 relaxation and single point, in our DFT code (164 atoms): 27 s on one H100.", "r²SCAN force constants by finite differences, in our DFT code, 2 runs (162 to 164 atoms): 269 to 411 s each on 8 vCPUs (AMD EPYC, Intel Xeon).", "the molecule N₂ in each method, with its modes, in our DFT code (2 atoms): 130 s on 8 vCPUs (AMD EPYC).", "rough r²SCAN relaxations of a search, in our DFT code (162 atoms): 36 s on 8 vCPUs (AMD EPYC).", "single points in HSE06, DD-PBE0, HISS, with the search for lower states, in our DFT code (162 atoms): 1,589 s on 16 vCPUs (Intel Xeon).", "HSE06 relaxation and single point, in our DFT code (162 atoms): 527 s on 16 vCPUs (Intel Xeon).", "single points in r²SCAN, HSE06, DD-PBE0, HISS, with the search for lower states, in our DFT code (162 atoms): 7,338 s on 32 vCPUs (Intel Xeon).", "single points in HSE06, with the search for lower states, in our DFT code (162 atoms): 39 s on one H100."]}